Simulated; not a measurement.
{"property": "nucleation of a metal on a surface: a small cluster, flat against heaped", "metal": "Mn", "atoms": 5, "substrate": "bare β-Si₃N₄(0001)", "series": ["Mn clusters on bare β-Si₃N₄(0001), by the number of atoms", "Clusters of 5 atoms on bare β-Si₃N₄(0001), by the metal", "Clusters of 5 Mn atoms, by the substrate"], "slab": "The slab was cut from the bulk crystal, with five atomic planes. Its lowest layers are held at the bulk's places, and their cut bonds are capped with H. Its top was annealed with the learned potential PET-MAD-S 1.6, and r²SCAN+rVV10 then chose among several forms. Its cell has 123 atoms. This is the cleaved face, whose threefold Si and twofold N atoms have states in the gap. The crystal's own narrow channels run straight through the slab, to its held back. So a structure in which the slab's atoms have moved far can count some of that gain as binding.", "method": "Plane-wave PAW DFT, with a dipole correction, a 2×2 k-mesh and 0.03 eV of Gaussian smearing, from which the energies are extrapolated to none. r²SCAN+rVV10 (cutoff 510 eV) chose the structures. PBEsol (510 eV) and rev-vdW-DF2 (510 eV) relaxed those again wherever they give a value, with no wider search. All are on r²SCAN+rVV10's lattice. In the DFT code each final energy had a search for lower electronic states with collinear spins, which doesn't try every magnetic order. There is no spin–orbit, zero-point or thermal term, and no vibrations were calculated. The free atom is in each method's lowest state, which needn't be the real atom's.", "search": "The learned potentials PET-MAD-S v1.6.0 and PET-OMat-S v1.0.0 (with D3) and a third one relaxed 490 random, grown and altered starts, and any that split or came within 4.3 Å of its periodic image was dropped. r²SCAN+rVV10 at 450 eV on a 1×1 k-mesh shifted off Γ began to relax 23 of their low structures, and went on with 7, of which 3 had the full settings. A potential also chose some of the relaxations' steps, but every structure here ends on DFT's own forces (at most 0.06 eV/Å, or 0.08 in the other relaxed methods).", "definitions": "A cluster is heaped if an atom sits on top of others, or stands over 1.2 Å above one and clearly further from the slab, so an upright one counts. Any other is called flat, and can be tilted, puckered or even three-dimensional. Either may be a saddle. One under which a bond of the slab has parted counts apart, as reacted. Reactions, alloying and defects weren't searched for. But for their difference, the energies are of the lower of flat and heaped, and a positive binding is a gain.", "known_errors": "This method missed our own marks against measurements. In r²SCAN+rVV10, dimers' binding on metals had a median error of 47% (0.09 eV; always guessing the measured median gives 34%), too strong in 6 of 14, with the right sign in 10 of 11 changes over 0.1 eV. Lone atoms' binding, nearly all on metals, had a median error of 26% (0.53 eV; always guessing the measured median gives 15%), too strong in 21 of 26, with the right sign in 48 of 62 changes over 0.1 eV. Whether the flat cluster of six is the lower gave the observed wetting in 50 of 59 pairs, and wrongly said 'wets' in 9 and 'does not wet' in 0, while guessing that metals alone are wetted gets 50. No nitride, silica or passivated face was among these. A search of twice the effort from another seed, on 25 random pairs of this sort, ended over 0.1 eV lower for 8 of 129 structures and as much higher for 1 (by at most 1.2 eV, or 11% of that one's binding against free atoms). It found 6 forms that the first hadn't, and missed 3. With a denser mesh (and a metal one layer thicker) or a wider sheet, the binding per atom of 12 clusters of four against free atoms moved by at most 0.09 eV (2%). Heaped less flat moved by at most 0.11 eV (10% of its mean size), but for one case whose new search missed the lowest heap, by 2.0 eV.", "doubts": ["Some of these results are doubtful; see the notes after them."], "note": "Its heaped form reaches 1.5 Å deeper than the flat one, into the surface or a hollow of it, and so isn't a mound on top.", "energies_eV": {"heaped less flat, for the whole cluster (positive if flat is lower)": {"r²SCAN+rVV10": 1.49, "PBEsol": 1.44, "rev-vdW-DF2": 1.57}, "binding per atom, against lone adatoms": {"r²SCAN+rVV10": -0.58, "PBEsol": -0.54, "rev-vdW-DF2": -0.44}, "binding of the last atom, against a lone adatom": {"r²SCAN+rVV10": -0.72, "PBEsol": -0.79, "rev-vdW-DF2": -0.65}, "binding per atom, against free atoms": {"r²SCAN+rVV10": 3.91, "PBEsol": 4.24, "rev-vdW-DF2": 3.81}, "binding against two clusters, of 3 and 2 atoms": {"r²SCAN+rVV10": -0.21, "PBEsol": -0.64, "rev-vdW-DF2": -0.15}}, "agreement_on_the_sign": {"heaped less flat, for the whole cluster (positive if flat is lower)": "all 3 methods agree", "binding per atom, against lone adatoms": "all 3 methods agree"}, "structures_in_r²SCAN+rVV10": {"surface_cell_ang": [[13.16, 0.0], [-6.58, 11.4]], "flat": {"shape": "planar", "raised_atoms": 0, "distances_between_neighbours_ang": [2.73, 2.73, 2.79, 3.19, 3.2], "each_atom's_nearest_in_the_slab_ang": ["N 2.01", "N 1.94", "N 1.96", "N 2.13, N 2.28", "N 2.01, N 2.08"], "heights_over_the_clean_slab's_highest_atom_but_H_ang": [1.24, 1.19, 1.19, 0.71, 0.44], "largest_move_of_a_slab_atom_but_H_ang": 0.41, "bader_charge_e": 3.83, "atoms'_Hirshfeld_moments_muB": [4.4, 4.5, 4.4, -4.6, -4.0], "moment_of_the_cell_muB": 5.0, "highest_filled_and_lowest_empty_level_on_the_mesh_from_the_vacuum_eV": [-4.18, -3.3], "binding_within_the_cluster_lifted_off_and_frozen_eV": 2.97, "binding_of_that_frozen_cluster_to_the_slab_eV": 16.6, "distance_to_its_periodic_image_ang": 5.7, "atoms_from_its_middle_ang": ["Mn -1.46 0.75 0.28", "Mn -1.43 -2.04 0.24", "Mn 0.90 -0.61 0.24", "Mn 3.76 -1.94 -0.24", "Mn -1.77 3.83 -0.51"], "nearest_slab_atoms_ang": ["N -2.68 -1.99 -1.23", "N 1.72 -1.65 -1.21", "N -0.94 2.04 -1.17", "N -2.56 5.56 -1.17", "N 5.66 -1.93 -1.20", "N -2.85 3.28 -2.59", "Si -2.16 4.90 -2.72", "Si 3.36 -4.24 -1.08", "Si -3.22 -0.39 -1.10", "Si 0.51 4.69 -1.23", "Si 0.54 -2.95 -1.12", "Si 0.78 1.60 -1.08", "Si 4.78 -2.00 -2.69", "N -0.46 4.59 -2.72", "N 3.77 -0.58 -2.60", "N 3.77 -3.41 -2.66", "Si -1.85 1.87 -2.66", "Si -2.17 -2.82 -2.62", "Si 2.04 -0.75 -2.64", "N -0.41 -2.95 -2.62", "N 1.25 0.81 -2.61", "N -2.84 0.45 -2.63", "N 1.51 3.22 -0.97", "N 1.57 -4.40 -0.99"]}, "heaped": {"shape": "three-dimensional", "raised_atoms": 3, "distances_between_neighbours_ang": [2.62, 2.67, 2.76, 2.8, 2.87, 2.93, 2.94], "each_atom's_nearest_in_the_slab_ang": ["N 2.37, N 2.42, N 2.42, N 2.44, N 2.45, N 2.45", "N 2.00", "N 2.00", "N 2.02", "N 2.01"], "heights_over_the_clean_slab's_highest_atom_but_H_ang": [-1.08, 0.89, 1.25, 1.34, 1.4], "largest_move_of_a_slab_atom_but_H_ang": 0.51, "bader_charge_e": 3.64, "atoms'_Hirshfeld_moments_muB": [-4.3, -5.0, 3.7, -4.5, -4.7], "moment_of_the_cell_muB": -15.0, "highest_filled_and_lowest_empty_level_on_the_mesh_from_the_vacuum_eV": [-4.22, -3.71], "binding_within_the_cluster_lifted_off_and_frozen_eV": 4.73, "binding_of_that_frozen_cluster_to_the_slab_eV": 13.35, "distance_to_its_periodic_image_ang": 8.3, "atoms_from_its_middle_ang": ["Mn -0.82 -0.15 -1.84", "Mn 3.23 0.64 0.13", "Mn 0.73 -0.05 0.49", "Mn -1.53 -1.65 0.58", "Mn -1.62 1.22 0.64"], "nearest_slab_atoms_ang": ["N 3.80 2.20 -0.99", "N 1.26 -1.15 -1.10", "N -0.97 2.08 -1.06", "N -2.70 -1.48 -1.05", "N -2.94 0.83 -2.46", "N -0.62 -2.51 -2.47", "N 1.13 1.17 -2.50", "Si 0.76 1.98 -0.89", "Si 0.27 -2.56 -0.87", "Si -3.40 0.09 -0.82", "N 3.60 -0.16 -2.33", "Si -1.98 2.31 -2.43", "Si 1.90 -0.39 -2.47", "Si -2.38 -2.44 -2.43", "Si 4.29 1.45 -2.42", "N -1.03 2.22 -3.92", "N -2.77 -1.55 -3.91", "N 1.38 -1.19 -3.93", "Si 3.20 3.80 -0.91", "Si -3.47 0.04 -3.91", "N 5.52 -1.59 -0.96", "Si 0.70 2.05 -3.92", "Si 0.34 -2.58 -3.91"]}}, "lone_adatom": {"binding_against_the_free_atom_eV": {"r²SCAN+rVV10": 4.49, "PBEsol": 4.79, "rev-vdW-DF2": 4.25}, "in_r²SCAN+rVV10": {"each_atom's_nearest_in_the_slab_ang": ["N 2.04, N 2.14, N 2.26"], "heights_over_the_clean_slab's_highest_atom_but_H_ang": [0.17], "largest_move_of_a_slab_atom_but_H_ang": 0.37, "bader_charge_e": 1.22, "atoms'_Hirshfeld_moments_muB": [4.1], "moment_of_the_cell_muB": 3.0, "highest_filled_and_lowest_empty_level_on_the_mesh_from_the_vacuum_eV": [-5.44, -3.54]}}, "free_atom's_unpaired_electrons": {"r²SCAN+rVV10": 5.0, "PBEsol": 5.0, "rev-vdW-DF2": 5.0, "HSE06+D3(BJ)": 5.0}, "clean_slab_in_r²SCAN+rVV10": {"band_edges_from_the_vacuum_on_a_3x3_mesh_through_Gamma_eV": [-6.19, -3.34]}, "other_runs": "Those of the lone adatom, the clean slab and the other references are in this pair's record of two atoms, and each smaller cluster's in its own.", "notes_on_the_results": {"doubts": ["An atom of the heaped cluster of 4 lies 1.4 Å below the slab's highest atom but H, and so in the surface or a hollow of it.", "An atom of the heaped cluster lies 1.1 Å below the slab's highest atom but H, and so in the surface or a hollow of it.", "The program questioned the state or energy of the heaped cluster of 4 in HSE06+D3(BJ) (dispersion_reference_change)."]}, "run_times": ["relaxations with a learned potential, and not DFT, 5 runs (128 atoms): 1 to 34 s each on one shared H100.", "search for a cluster's structures on the learned potential PET-MAD-S v1.6.0 (128 atoms): 1,444 s on 8 vCPUs (AMD EPYC).", "search for a cluster's structures on the learned potential PET-OMat-S v1.0.0 (128 atoms): 665 s on 8 vCPUs (AMD EPYC).", "r²SCAN+rVV10 points of a first look at a cluster, in the DFT code, 10 runs (128 atoms): 147 to 428 s each on 8 vCPUs (AMD EPYC, AMD EPYC 9755, Intel Xeon).", "r²SCAN+rVV10 points of a first look at a cluster (first steps chosen on PET-MAD-S v1.6.0, corrected to them), in the DFT code, 8 runs (128 atoms): 192 to 697 s each on 8 vCPUs (AMD EPYC, AMD EPYC 9755, Intel Xeon).", "r²SCAN+rVV10 points of a first look at a cluster (first steps chosen on PET-OMat-S v1.0.0, corrected to them), in the DFT code, 5 runs (128 atoms): 144 to 206 s each on 8 vCPUs (AMD EPYC, AMD EPYC 9755).", "r²SCAN+rVV10 points that relax a cluster (first steps chosen on PET-OMat-S v1.0.0, corrected to them), in the DFT code, 3 runs (128 atoms): 233 to 362 s each on 8 vCPUs (AMD EPYC, Intel Xeon).", "r²SCAN+rVV10 points that relax a cluster, in the DFT code, 2 runs (128 atoms): 382 to 403 s each on 8 vCPUs (Intel Xeon).", "r²SCAN+rVV10 points that relax a cluster (first steps chosen on PET-MAD-S v1.6.0, corrected to them), in the DFT code, 2 runs (128 atoms): 412 to 1,613 s each on 8 vCPUs (AMD EPYC, Intel Xeon).", "r²SCAN+rVV10 points that relax a cluster, with the search for lower states (first steps chosen on PET-OMat-S v1.0.0, corrected to them), in the DFT code (128 atoms): 1,474 s on 16 vCPUs (Intel Xeon).", "r²SCAN+rVV10 points that relax a cluster, with the search for lower states, in the DFT code, 2 runs (128 atoms): 1,652 to 5,269 s each on 16 vCPUs (AMD EPYC, Intel Xeon).", "PBEsol points that relax a cluster, with the search for lower states (first steps chosen on PET-OMat-S v1.0.0, corrected to them), in the DFT code (128 atoms): 504 s on 16 vCPUs (Intel Xeon).", "rev-vdW-DF2 points that relax a cluster, with the search for lower states (first steps chosen on PET-OMat-S v1.0.0, corrected to them), in the DFT code (128 atoms): 989 s on 16 vCPUs (Intel Xeon).", "r²SCAN+rVV10 single points of a cluster lifted off its slab, with the search for lower states, in the DFT code, 2 runs (5 atoms): 535 to 1,309 s each on 8 vCPUs (Intel Xeon).", "PBEsol points that relax a cluster, with the search for lower states, in the DFT code (128 atoms): 1,345 s on 16 vCPUs (Intel Xeon).", "rev-vdW-DF2 points that relax a cluster, with the search for lower states, in the DFT code (128 atoms): 1,611 s on 16 vCPUs (Intel Xeon)."]}